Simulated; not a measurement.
{"material": "Pm-3m PaIr₃(100) on P4/nmm LaOF(001)", "family": "metals on semiconductors and insulators", "design": {"substrate": "LaOF", "film": "PaIr3", "fit": 1}, "method": "One abrupt interface between two stoichiometric slabs in vacuum, at 0 K, with the film strained to the substrate. Indices are on the axes of each space group's standard setting. Each crystal was relaxed beforehand in r²SCAN+rVV10 in VASP. The learned potential PET-MAD ranked its faces and endings, and with D3 chose the arrangement, and but for magnetic metals and some other magnets set the film's thinning and inner displacements and each slab's far face, which DFT holds as they are. r²SCAN+rVV10 in our DFT code (PAW, 480 eV, dipole correction) relaxed up to 6 Å on each side of the interface, and the same atoms of each slab alone, for up to three pairs of endings. The values are those of the pair with the highest work of separation less the cost of its two cuts, which is the potential's less what the bare slabs gain in DFT. Band edges are those of the unstrained bulk crystals in HSE06, plus any spin–orbit shift from r²SCAN in VASP, lined up by the atoms' potentials in each slab's middle, and followed to the interface along any field there.", "check_against_measurements": {"summary": "The barriers were compared with published measurements on 249 pairs, whatever face was measured and with a pair's two barriers related by its measured gap, and were 0.45 eV off for electrons and 0.53 for holes (root mean square), with the largest misses on wide gaps. Their differences between two substrates under one metal beat predicting none, though for electrons only narrowly without the gaps of over 5 eV, but those between two metals on one substrate didn't: they were 0.44 eV off against 0.38, though 70% of those measured at 0.2 eV or more had the right sign. The works were compared with those of 62 pairs, mostly from liquid drops on ceramics or glass and then raised by 28% (the median by which the solid metals' calculated surface energies exceed their liquids' measured surface tensions), and were 0.76 J/m² too high on average, most of all on nitrides, SiC and diamond, and their differences were worse than predicting none (1.04 against 0.54 J/m²). The dipole is unchecked. Where two metals' barriers were calculated to differ by 0.65 eV or more, the measured difference was typically a third of that, so a ranking of metals is the calculation's, and may not hold in real contacts. The 25 electron barriers that were calculated at 0.6 eV or less, with 1.5 eV or more for holes, were 0.5 eV too low on average. About a fifth of the library was added after this comparison: most of its magnets, ordered alloys and semimetals, every crystal of over 24 atoms, and those with Pr, Nd or a noble gas. Eleven electron barriers with those metals, seven of them Cr's, were then 0.77 eV off, or 0.43 without Cr on BN, which was 2.2 eV too low. Three more were stopped unfinished.", "properties": {"electron barrier": {"bar": "missed, with an error in a change of substrate of 0.63 eV, against a bar of 0.40 and 1.31 for predicting no change", "least_change_taken_as_resolved": "0.65 eV"}, "hole barrier": {"bar": "missed, with an error in a change of substrate of 0.80 eV, against a bar of 0.40 and 1.71 for predicting no change", "least_change_taken_as_resolved": "0.8 eV"}}, "failed": {"a barrier's change between two metals on one substrate": "an error of 0.44 eV, against a bar of 0.40 and 0.38 for predicting no change", "work of separation": "an error in a change of 1.04 J/m², against a bar of 0.45 and 0.54 for predicting no change"}}, "known_limit": "Against measurements of liquid metals on crystals with a gap, this method's works of separation did worse than predicting no change. They are those of ideal, clean faces, and can be many times the measured ones, above all on diamond, SiC and nitrides.", "warnings": ["Nothing tests how far the two crystals would react in time, or whether this interface could be grown. Other faces, endings or oxygen contents can give very different values."], "caution": "Some of these results are doubtful; see the notes after them.", "substrate": {"formula": "LaOF", "space_group": "P4/nmm", "lattice_lengths_A": [4.059, 4.059, 5.797], "face": "(001)", "cells_in_the_ending": 1, "outer_planes_before_relaxing": "F, La at 1.6 Å, O₂ at 2.9 Å (the cut goes through a plane of F₂, and leaves it partly filled, with F)", "on_the_relaxed_bare_face": "each element's outermost atom lies at a depth of 0.0 Å for F, 1.3 Å for La and 2.5 Å for O", "hse06_gap_eV": 6.39, "r2scan_rvv10_gap_without_spin_orbit_coupling_eV": 5.02, "spin_orbit_coupling_included": true, "bare_ionisation_energy_eV": 7.66, "bare_electron_affinity_eV": 1.27}, "film": {"formula": "PaIr3", "space_group": "Pm-3m", "lattice_lengths_A": [4.049, 4.049, 4.049], "face": "(100)", "cells_in_the_ending": 1, "outer_planes_before_relaxing": "PaIr, Ir₂ at 2.0 Å", "on_the_relaxed_bare_face": "each element's outermost atom lies at a depth of 0.0 Å for Pa and 0.2 Å for Ir", "note": "The lattice lengths are the unstrained crystal's, and the bare levels the strained film's.", "bare_work_function_eV": 4.16}, "fit": "1 cell of PaIr₃(100) on 1 of LaOF(001), with [001] along [100], in 16.5 Å² and 36 atoms; the film is strained by +0.2% and +0.2% in the plane and −0.2% along its normal", "values": {"electron_barrier_eV": 3.49, "hole_barrier_eV": 2.9, "work_of_separation_J_per_m2": 2.1, "shortest_distance_across_A": 2.24, "interface_dipole_eV": -0.59}, "standard_errors": {}, "definitions": {"electron_barrier_eV": "The substrate's conduction edge less the Fermi level.", "hole_barrier_eV": "The Fermi level less the substrate's valence edge.", "work_of_separation_J_per_m2": "The energy to part the interface into two relaxed slabs, with the film still strained.", "shortest_distance_across_A": "The shortest distance between an atom of the substrate and one of the film.", "interface_dipole_eV": "How far joining raises the film's levels against the substrate's, from where a common vacuum level puts them."}, "search": ["the learned potential PET-MAD, with D3's dispersion, relaxed 32 placings of 3 pairs of endings, and has a work of separation of 2.34 J/m² for this one", "LaOF ends, before relaxing and in one cell of its face, in F, La at 1.6 Å, O₂ at 2.9 Å (the cut goes through a plane of F₂, and leaves it partly filled, with F)", "PaIr₃ ends, before relaxing and in one cell of its face, in PaIr, Ir₂ at 2.0 Å"], "other_endings": ["in the same DFT with PaIr₃ ending in Ir₂, PaIr at 2.0 Å, which ranks 1.08 J/m² behind: electron barrier 3.95 eV, hole barrier 2.44 eV, dipole −0.06 eV and work of separation 1.02 J/m², with a bare work function of 5.16 eV for PaIr₃ and Ir–F nearest across (its joined cell's furthest atom, of F, moved 1.71 Å; less sure, for a rearranged joined cell)", "in the same DFT with PaIr₃ ending in Ir, PaIr at 2.0 Å (the cut goes through a plane of Ir₂, and leaves it partly filled, with Ir), which ranks 1.17 J/m² behind: electron barrier 3.35 eV, hole barrier 3.05 eV, dipole −0.31 eV and work of separation 1.11 J/m², with a bare work function of 4.31 eV for PaIr₃ and Ir–F nearest across (its joined cell's furthest atom, of F, moved 2.67 Å; less sure, for a rearranged joined cell)"], "bonding": "shortest distance across 2.24 Å (Pa–F, the film's atom first); contacts within 1.17 times their covalent radii and 0.7 Å of both atoms' shortest: Pa–F 6.1 per nm² at 2.24 Å, Ir–La 6.1 per nm² at 3.39 Å", "structure": {"cell_A": [[4.059, 0.0, 0.0], [0.0, 4.059, 0.0], [0.0, 0.0, 48.0]], "symbols": "F La O O La F F La O O La F F La O O La F F La O O La F Ir Ir Pa Ir Ir Ir Pa Ir Ir Ir Pa Ir", "substrate_atoms": 24, "positions_from_the_learned_potential_A": [[0.03, 4.06, 6.78], [4.06, 2.02, 8.14], [4.06, 0.0, 9.53], [2.03, 2.03, 9.29], [2.02, 4.06, 10.67], [0.0, 0.0, 12.33], [2.03, 2.03, 12.33], [0.0, 2.03, 13.98], [0.0, 0.0, 15.23], [2.03, 2.03, 15.23], [2.03, 0.0, 16.49], [0.0, 0.0, 18.13], [2.03, 2.03, 18.13], [0.0, 2.03, 19.77], [0.0, 0.0, 21.03], [2.03, 2.03, 21.03], [2.03, 0.0, 22.28], [0.0, 0.0, 23.93], [2.03, 2.03, 23.93], [4.06, 2.03, 25.59], [4.06, 0.0, 26.84], [2.03, 2.03, 26.83], [2.03, 0.0, 28.05], [4.05, 2.02, 28.86], [2.02, 2.02, 41.22], [4.05, 4.06, 41.22], [4.05, 2.03, 39.4], [2.02, 4.05, 39.3], [2.01, 2.02, 37.3], [4.04, 4.05, 37.3], [4.04, 2.02, 35.28], [2.01, 4.05, 35.28], [2.01, 2.03, 33.24], [4.04, 4.06, 33.25], [4.04, 2.03, 31.09], [2.01, 4.05, 31.34]], "relaxed_positions_A": [[0.03, 4.06, 6.78], [4.06, 2.02, 8.14], [4.06, 0.0, 9.53], [2.03, 2.03, 9.29], [2.02, 4.06, 10.67], [0.0, 0.0, 12.33], [2.03, 2.03, 12.33], [0.0, 2.03, 13.98], [0.0, 0.0, 15.23], [2.03, 2.03, 15.23], [2.03, 0.0, 16.49], [0.0, 0.0, 18.13], [2.03, 2.03, 18.13], [0.0, 2.03, 19.77], [0.0, 0.0, 21.03], [2.03, 2.03, 21.03], [2.03, 0.0, 22.28], [0.0, 0.0, 23.93], [2.03, 2.03, 23.93], [4.06, 2.03, 25.57], [4.06, -0.0, 26.82], [2.03, 2.03, 26.82], [2.03, 0.0, 28.04], [4.05, 2.03, 28.93], [2.03, 2.02, 41.25], [4.06, 4.06, 41.25], [4.05, 2.03, 39.43], [2.02, 4.06, 39.33], [2.02, 2.03, 37.33], [4.05, 4.06, 37.33], [4.05, 2.03, 35.31], [2.02, 4.06, 35.35], [2.02, 2.03, 33.32], [4.05, 4.06, 33.32], [4.05, 2.03, 31.16], [2.02, 4.06, 31.43]], "largest_force_eV_per_A": 0.017}, "notes_on_the_results": {"warnings": ["LaOF's bare levels, and so the dipole, are those of its partly filled plane, and may be far from a real surface's. So may the line-up, where the crystals hardly bond.", "The joined cell has rearranged, moving an atom of F in LaOF by 2.2 Å, and another search could end elsewhere."]}, "run_times": ["structure search with the learned potential PET-MAD and D3 (36 atoms): 104 s on 16 vCPUs (AMD EPYC).", "r²SCAN+rVV10 potentials and edges of a bulk crystal in our DFT code (6 atoms): 4 s on 16 vCPUs (AMD EPYC).", "HSE06 band edges of a bulk crystal in our DFT code (6 atoms): 8 s on 16 vCPUs (AMD EPYC).", "r²SCAN+rVV10 relaxation of a slab in our DFT code, 6 runs (12 to 36 atoms): 36 to 811 s each on 16 vCPUs (AMD EPYC).", "r²SCAN+rVV10 single point of a slab in our DFT code, 6 runs (12 to 36 atoms): 43 to 626 s each on 16 vCPUs (AMD EPYC).", "r²SCAN+rVV10 relaxation of a slab in our DFT code (24 atoms): 23 s on 16 vCPUs (AMD EPYC).", "r²SCAN+rVV10 single point of a slab in our DFT code (24 atoms): 23 s on 16 vCPUs (AMD EPYC)."]}